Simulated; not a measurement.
{"formula": "NbVAs", "space_group": "Pnma", "property": "orbital make-up of the electronic states", "method": {"name": "r²SCAN, with Löwdin's projections of the states", "program": "our DFT code", "known_error": "In our tests on 61 crystals, our DFT code and VASP agreed within 0.05 eV on a centre and 1 point on a share nine times in ten, but another choice of orbitals often changes a share by 10 to 60% of itself, and typically moves a centre by 0.1 eV, or by 0.3 for an early metal's d and 0.7 for a metal's p."}, "notes": ["Our DFT code projects the states on free atoms' orbitals, made orthogonal by Löwdin's method, and our own script averages over energy, so counts and shares are approximate.", "A shell's centre is the mean energy of the middle 80% of its filled states, over all its element's atoms, and its marks are the means around their 10% and 90% points. Its count includes its share of the bonds, so a formally empty shell has one too.", "Energies are from the Fermi level, and states are counted down to −17 eV. A shell may have gaps between its marks, so its centre is a mean and needn't be a level. Weight in a distant band can pull a mark far out, and the centre too.", "Densities of states are of both spins, and are converged to about 5%, except beside narrow peaks and in dips. Those at the Fermi level are averaged over about 0.1 eV, so beside a steep edge they take in its tail.", "The rest of the states lies in shells that aren't named, such as most elements' outer s, or in no orbital, as between the atoms. Most metals' empty p shells aren't projected on, so their neighbours' counts and shares take in part of that weight."], "structure": {"cell": {"a": 6.582, "b": 3.491, "c": 7.924}, "sites": [["Nb", "4c", 0.0446, 0.25, 0.1653], ["V", "4c", 0.1327, 0.25, 0.5575], ["As", "4c", 0.2561, 0.25, 0.8597]], "relaxed_in": "r²SCAN", "starting_structure": "a guess, made by putting other elements into another crystal's structure, and relaxing or resizing it with learned potentials"}, "values": {"filled_shells": {"Nb 4d": {"electrons_per_atom": 4.5, "centre_eV": -2.98, "lower_mark_eV": -7.1, "upper_mark_eV": -0.7}, "V 3d": {"electrons_per_atom": 4.1, "centre_eV": -2.16, "lower_mark_eV": -5.3, "upper_mark_eV": -0.5}, "As 4s": {"electrons_per_atom": 1.4, "centre_eV": -12.94, "lower_mark_eV": -13.6, "upper_mark_eV": -11.1}, "As 4p": {"electrons_per_atom": 3.6, "centre_eV": -5.24, "lower_mark_eV": -6.8, "upper_mark_eV": -3.4}}, "states_at_the_fermi_level_per_eV_per_atom": 0.64, "mean_states_per_eV_per_atom_in_ranges_from_the_fermi_level": {"−1.5 to 0 eV": 0.53, "−0.3 to 0 eV": 0.58, "0 to 0.3 eV": 0.79, "0 to 1.5 eV": 1.04}, "shares_at_the_fermi_level_percent": {"V 3d": 52, "Nb 4d": 39, "As 4p": 4, "As 4s": 1, "the rest": 4}, "states_at_the_fermi_level_per_eV_per_atom_of_its_element": {"Nb 4d": 0.75, "V 3d": 1.0, "As 4s": 0.012, "As 4p": 0.076}}, "ground_state": {"method": "r²SCAN", "program": "our DFT code", "energy_above_hull_meV_per_atom": 0, "magnetic_order": "none"}, "notes_on_the_results": {"notes": ["Within 1.5 eV of the Fermi level the density of states, per eV and atom and averaged over about 0.1 eV, is highest (1.69) at the upper end of that range. Within 1.5 eV of the Fermi level it is lowest (0.35) at −0.65 eV."]}, "run_times": {"this_property": ["Our DFT code, r²SCAN single point with density of states (12 atoms, 300 k-points, 1,710-point k-mesh for the density of states): 38 s on 16 vCPUs (AMD EPYC)."]}}